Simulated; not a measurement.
{"formula": "NaCmF4", "space_group": "P3", "property": "magnetic ground state among collinear orders", "method": {"name": "r²SCAN", "program": "dft", "known_error": "On compounds of Ce, Yb and the actinides in our tests, it told rightly whether a magnet has a net moment or is an antiferromagnet in 29 of 41, and gave moments to 30 of 43 that have no magnetic order."}, "notes": ["The moments are spins alone, and a site's is that within a sphere whose radius is about 0.4 of its atom's shortest bond.", "A label such as Cm1 counts that element's sites, in the structure's order.", "The values with spin–orbit coupling rest on a further run, with no atom moved and the spins started along c. All the others leave it out.", "Nearly all the compounds of Cm from which the hull is built are copies of like elements' compounds, so a missing competing phase is likelier than usual.", "The gap of a halide in r²SCAN is typically 25 to 35% too narrow, by our tests.", "With spin–orbit coupling a gap in r²SCAN is usually too narrow, so it needn't be nearer the real one than the gap without."], "caution": "Some of these results are doubtful; see the notes after them.", "values": {"magnetic_order": "ferrimagnetic", "kind_of_order_is_decided_in_this_method": false, "net_moment_μB_per_formula_unit": 2.33, "magnetisation_T": 0.35, "site_moments_μB": {"Cm1": 6.5, "Cm2": 6.48, "Cm3": -6.47}, "with_spin_orbit": {"sizes_of_spin_moments_μB": {"Cm": 6.31}, "net_spin_moment_μB_per_formula_unit": 2.28}, "without_it_on_the_same_k_points": {"sizes_of_spin_moments_μB": {"Cm": 6.48}, "net_spin_moment_μB_per_formula_unit": 2.33}, "list_of_orders": [{"order": "the ground state's order (spins opposed in all of the Cm2–Cm3 pairs at 3.59 Å, all at 3.81 Å and all of the Cm1–Cm3 pairs at 3.96 Å)", "energy_meV_per_magnetic_atom": -2.1}, {"order": "spins opposed in all of the Cm2–Cm3 pairs at 3.59 Å, all at 3.81 Å and 2/3 of the Cm1–Cm3 pairs at 3.96 Å", "energy_meV_per_magnetic_atom": -1.9}, {"order": "spins opposed in all of the Cm2–Cm3 pairs at 3.59 Å, none at 3.81 Å and all of the Cm1–Cm3 pairs at 3.96 Å", "energy_meV_per_magnetic_atom": -1.7}, {"order": "parallel spins", "energy_meV_per_magnetic_atom": 0}]}, "structure": {"cell": {"a": 6.07, "c": 7.401}, "sites": [["Na", "1a", 0, 0, 0], ["Na", "1a", 0, 0, 0.4962], ["Na", "1b", "1/3", "2/3", 0.1088], ["Cm", "1b", "1/3", "2/3", 0.6065], ["Cm", "1c", "2/3", "1/3", 0.3417], ["Cm", "1c", "2/3", "1/3", 0.856], ["F", "3d", 0.0748, 0.3753, 0.8388], ["F", "3d", 0.0763, 0.3793, 0.3696], ["F", "3d", 0.3951, 0.3079, 0.6002], ["F", "3d", 0.3947, 0.3045, 0.0997]], "relaxed_in": "r²SCAN", "starting_structure": "a guess, made by putting other elements into another crystal's structure, with its cell estimated from like compounds, by learned potentials and a fit to DFT's volumes"}, "ground_state": {"method": "r²SCAN", "program": "dft", "energy_above_hull_meV_per_atom": 0}, "notes_on_the_results": {"notes": ["By their coarse meshes of k-points, the list's energies can be several meV off.", "The magnetic order is undecided, since the lowest states are too close to rank with confidence. One of them has opposed spins and no net moment, and the values are for another. Spins are opposed in all of the Cm2–Cm3 pairs at 3.59 Å and in all at 3.81 Å.", "This is the lowest state found from 16 collinear starts. The list's distances and energies, per Cm, are from rougher runs with fewer k-points, on the structure relaxed from parallel spins. With the full k-points, and relaxed only where that promised a gain, this state lies 2.1 meV per Cm below parallel spins. Relaxing this order promised next to no gain, so its structure is the one to which the parallel start relaxed. The list leaves out further states, from −1.7 up."]}}